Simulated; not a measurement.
{"series": "Ordered monolayers: R = undec-10-enyl; bare wurtzite ZnO(10-10); 3.98 molecules per nm²", "what_changes": "the head", "about": "These values are gathered from the members' own records, and the series may have further members that aren't given here. A pair of members is compared in the methods that have both. The methods disagree on it if two put it in opposite orders, each by more than any stated margin, and it's otherwise too close to tell if one is within that margin. Signs are counted likewise. A percentage is null where the mean size is within the margin. Agreement between methods doesn't show that they're right.", "quantities": [{"quantity": "the energy of the equation, per molecule, in eV", "methods_and_checks": ["Plane-wave PAW DFT in VASP 6.6.1, at 0 K with no vibrations. rev-vdW-DF2 relaxed the structures, and r²SCAN+rVV10, optB88-vdW and BEEF-vdW are single points on those. These calculations missed our marks against measured monolayers, as their changes of work function are off by 69 to 87%, mostly too negative, and their energies are unchecked. A second, harder search of 55 random layers found a packing over 0.1 eV lower for 3 of them, by up to 0.3 eV (16%). It moved their changes of work function, which depend strongly on the packing, by about 0.14 eV (12%) on average, and by up to 1.6 eV."], "members": [{"member": "R–COOH → RCOO* + H*", "rev-vdW-DF2": -2.85, "r²SCAN+rVV10": -3.05, "optB88-vdW": -3.34, "BEEF-vdW": -2.49}, {"member": "R–PO(OH)₂ → RPO₃H* + H*", "note": "A proton has passed between the cell's heads, which hold 0 and 2 acidic H, so the equation gives only their average form.", "rev-vdW-DF2": -3.7, "r²SCAN+rVV10": -3.95, "optB88-vdW": -4.2, "BEEF-vdW": -3.19}, {"member": "R–SH → RS* + H*", "rev-vdW-DF2": -2.63, "r²SCAN+rVV10": -2.81, "optB88-vdW": -3.04, "BEEF-vdW": -2.25}], "agreement": {"margin": 0.1, "all methods": {"on_each_member's_sign": {"agree": 3, "disagree": 0}, "on_each_pair's_order": {"agree": 3, "disagree": 0}}, "r²SCAN+rVV10 against rev-vdW-DF2": {"on_each_member's_sign": {"agree": 3, "disagree": 0}, "on_each_pair's_order": {"agree": 3, "disagree": 0}, "mean_difference": -0.21, "mean_absolute_difference_as_percent_of_the_mean_size": 6.9, "mean_absolute_difference_in_changes_between_members_as_percent_of_their_mean_size": 6.5}, "optB88-vdW against rev-vdW-DF2": {"on_each_member's_sign": {"agree": 3, "disagree": 0}, "on_each_pair's_order": {"agree": 3, "disagree": 0}, "mean_difference": -0.467, "mean_absolute_difference_as_percent_of_the_mean_size": 15.3, "mean_absolute_difference_in_changes_between_members_as_percent_of_their_mean_size": 8.4}, "BEEF-vdW against rev-vdW-DF2": {"on_each_member's_sign": {"agree": 3, "disagree": 0}, "on_each_pair's_order": {"agree": 3, "disagree": 0}, "mean_difference": 0.417, "mean_absolute_difference_as_percent_of_the_mean_size": 13.6, "mean_absolute_difference_in_changes_between_members_as_percent_of_their_mean_size": 14.0}}}, {"quantity": "the change of work function, in eV", "methods_and_checks": ["Plane-wave PAW DFT in VASP 6.6.1, at 0 K with no vibrations. rev-vdW-DF2 relaxed the structures, and r²SCAN+rVV10, optB88-vdW and BEEF-vdW are single points on those. These calculations missed our marks against measured monolayers, as their changes of work function are off by 69 to 87%, mostly too negative, and their energies are unchecked. A second, harder search of 55 random layers found a packing over 0.1 eV lower for 3 of them, by up to 0.3 eV (16%). It moved their changes of work function, which depend strongly on the packing, by about 0.14 eV (12%) on average, and by up to 1.6 eV."], "members": [{"member": "R–COOH → RCOO* + H*", "rev-vdW-DF2": -0.21, "r²SCAN+rVV10": -0.12, "optB88-vdW": -0.21, "BEEF-vdW": -0.09}, {"member": "R–PO(OH)₂ → RPO₃H* + H*", "note": "A proton has passed between the cell's heads, which hold 0 and 2 acidic H, so the equation gives only their average form.", "rev-vdW-DF2": 0.23, "r²SCAN+rVV10": 0.35, "optB88-vdW": 0.23, "BEEF-vdW": 0.36}, {"member": "R–SH → RS* + H*", "rev-vdW-DF2": -0.56, "r²SCAN+rVV10": -0.46, "optB88-vdW": -0.55, "BEEF-vdW": -0.43}], "agreement": {"margin": 0.3, "all methods": {"on_each_member's_sign": {"agree": 1, "disagree": 0, "too_close_to_tell": 2}, "on_each_pair's_order": {"agree": 3, "disagree": 0}}, "r²SCAN+rVV10 against rev-vdW-DF2": {"on_each_member's_sign": {"agree": 1, "disagree": 0, "too_close_to_tell": 2}, "on_each_pair's_order": {"agree": 3, "disagree": 0}, "mean_difference": 0.103, "mean_absolute_difference_as_percent_of_the_mean_size": 31.0, "mean_absolute_difference_in_changes_between_members_as_percent_of_their_mean_size": 3.8}, "optB88-vdW against rev-vdW-DF2": {"on_each_member's_sign": {"agree": 1, "disagree": 0, "too_close_to_tell": 2}, "on_each_pair's_order": {"agree": 3, "disagree": 0}, "mean_difference": 0.00333, "mean_absolute_difference_as_percent_of_the_mean_size": 1.0, "mean_absolute_difference_in_changes_between_members_as_percent_of_their_mean_size": 1.3}, "BEEF-vdW against rev-vdW-DF2": {"on_each_member's_sign": {"agree": 1, "disagree": 0, "too_close_to_tell": 2}, "on_each_pair's_order": {"agree": 3, "disagree": 0}, "mean_difference": 0.127, "mean_absolute_difference_as_percent_of_the_mean_size": 38.0, "mean_absolute_difference_in_changes_between_members_as_percent_of_their_mean_size": 1.3}}}]}